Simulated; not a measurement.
{"formula": "Mg2PdO4", "space_group": "Cmmm", "property": "lattice thermal conductivity", "of": {"temperature_K": 600}, "method": {"name": "the phonons' Boltzmann equation with three-phonon, four-phonon and isotope scattering, and wave-like tunnelling between branches, on forces from r²SCAN", "program": "The DFT code, phono3py 4.13 and FourPhonon 1.3, with our own scripts for the force constants", "known_error": "In our test of r²SCAN near 300 K on 44 crystals that are bonded in three dimensions, it lay typically 13% above single crystals' measured values and 50% above polycrystals', and one in ten was off by a factor of 2."}, "notes": ["The conductivity is a mean over directions, for the perfect lattice as it is at 0 K, whether or not that survives to this temperature.", "The force constants were fitted to the forces in 148 randomly displaced supercells, with Born charges found by perturbation theory with r²SCAN.", "The strongest bonds set the cubic forces' share, which says little of a loosely held atom.", "The carriers' medians are weighted by the heat that each mode carries, and that of the free path needn't be the product of the other two. These medians follow whichever modes still carry the heat, so more scattering can raise them.", "The carriers' speed along a direction is only its part that way, and the figures that name no direction are of the mean.", "Branches are counted from the lowest at each wavevector.", "The phonons' mesh has 1,530 wavevectors, and a listed mode's share of the heat is that of all its equivalent wavevectors together. The modes nearest Γ also stand for the longer waves that the mesh misses, so their shares, and those of the lowest frequencies, depend on the mesh.", "Tunnelling between branches is in the conductivity, and is left out of the shares of the heat and of the medians.", "The crystal is taken as perfectly ordered, and any mixing of its elements on one kind of site, as in a solid solution, would usually lower the conductivity, and greatly if their masses differ widely.", "An element's sites are numbered in the order in which the structure lists them.", "Wavevectors q are in the reciprocal axes of the conventional cell. After ≡ comes the shortest equivalent one.", "The remaining notes are on the crystal's structure and ground state.", "In our tests on compounds of Rh, Ir, Pd, Pt or Au with oxygen or a halogen, the gap in r²SCAN was typically 30 to 50% narrower than HSE06's, which may itself be too wide."], "values": {"conductivity_W_per_m_K": 12, "conductivity_by_axis_W_per_m_K": {"a": 7.1, "b": 5.8, "c": 22}, "isotopically_pure_conductivity_W_per_m_K": 12, "conductivity_in_100_nm_grains_W_per_m_K": 8.9, "conductivity_by_axis_within_one_100_nm_grain_W_per_m_K": {"a": 5.3, "b": 4.1, "c": 17}, "frequency_below_which_heat_is_carried_in_100_nm_grains_cm-1": {"50%": 172, "90%": 381}, "percent_of_heat_by_the_lowest_three_branches_in_100_nm_grains": 61, "lattice_thermal_diffusivity_mm2_per_s": 3.3, "isochoric_heat_capacity_MJ_per_m3_K": 3.52, "heat_carriers": {"median_free_path_nm": 14, "median_speed_km_per_s": 3.9, "median_lifetime_ps": 3.1, "percent_of_heat_capacity_that_carries_half_the_heat": 2.8}, "heat_carriers_along_the_best_direction": {"median_speed_km_per_s": 3.8, "median_lifetime_ps": 3.0, "percent_of_heat_capacity_that_carries_half_the_heat": 2.5}, "heat_carriers_along_the_worst_direction": {"median_speed_km_per_s": 3.0, "median_lifetime_ps": 6.8, "percent_of_heat_capacity_that_carries_half_the_heat": 0.32}, "frequency_below_which_heat_is_carried_cm-1": {"50%": 150, "90%": 338}, "percent_of_heat_by_frequency_cm-1": {"0 to 100": 35, "100 to 200": 33, "200 to 300": 20, "300 to 400": 6, "400 to 500": 2, "500 to 600": 4, "over 600": 1}, "percent_of_heat_by_branch": {"1": 18, "2": 27, "3": 24, "4": 10, "5": 6, "6": 2, "7 to 21": 13}, "modes_that_carry_the_most_heat": [{"branch": 3, "at": "q = (0, 0, 1/17)", "equivalent_wavevectors": 2, "frequency_cm-1": 53, "speed_km_per_s": 8.1, "lifetime_ps": 35, "percent_of_heat": 2.6}, {"branch": 2, "at": "q = (0, 0, 1/17)", "equivalent_wavevectors": 2, "frequency_cm-1": 26, "speed_km_per_s": 4.0, "lifetime_ps": 110, "percent_of_heat": 2.0}, {"branch": 2, "at": "q = (1/9, 1/5, 1/17)", "equivalent_wavevectors": 8, "frequency_cm-1": 55, "speed_km_per_s": 4.5, "lifetime_ps": 22, "percent_of_heat": 1.7}, {"branch": 2, "at": "q = (0, 1/5, 0)", "equivalent_wavevectors": 2, "frequency_cm-1": 31, "speed_km_per_s": 3.9, "lifetime_ps": 76, "percent_of_heat": 1.7}, {"branch": 3, "at": "q = (0, 1/5, 1/17)", "equivalent_wavevectors": 4, "frequency_cm-1": 73, "speed_km_per_s": 7.0, "lifetime_ps": 14, "percent_of_heat": 1.5}, {"branch": 3, "at": "q = (1/9, 0, 0)", "equivalent_wavevectors": 2, "frequency_cm-1": 40, "speed_km_per_s": 6.1, "lifetime_ps": 39, "percent_of_heat": 1.5}, {"branch": 1, "at": "q = (1/9, 0, 0)", "equivalent_wavevectors": 2, "frequency_cm-1": 23, "speed_km_per_s": 3.6, "lifetime_ps": 110, "percent_of_heat": 1.4}, {"branch": 1, "at": "q = (1/9, 0, 1/17)", "equivalent_wavevectors": 4, "frequency_cm-1": 35, "speed_km_per_s": 3.8, "lifetime_ps": 51, "percent_of_heat": 1.4}], "heat_capacity_weighted_anharmonic_linewidth_percent_of_frequency": 2.5, "cubic_forces_at_classical_thermal_displacements_percent_of_harmonic": 20, "four_phonon_percent_of_heat_carrying_phonons_scattering": 11, "tunnelling_percent_of_conductivity": 4}, "structure": {"cell": {"a": 5.951, "b": 8.487, "c": 3.001}, "sites": [["Mg", "4e", 0.25, 0.25, 0], ["Pd", "2c", 0.5, 0, 0.5], ["O", "4g", 0.2777, 0, 0], ["O", "4j", 0, 0.2635, 0.5]], "relaxed_in": "r²SCAN", "starting_structure": "a guess, made by putting other elements into another crystal's structure, and relaxing or resizing it with learned potentials"}, "ground_state": {"method": "r²SCAN", "program": "dft", "energy_above_hull_meV_per_atom": 0, "magnetic_order": "none"}, "notes_on_the_results": {"notes": ["The conductivity would be 14% higher without four-phonon scattering, and unchanged in the relaxation-time approximation.", "Our own correction for the longest sound waves, which phono3py's mesh samples poorly, gives 8% of the conductivity.", "The grains' walls are taken to scatter every phonon. The conductivity in grains includes 0.46 W/(m K) of tunnelling, which was calculated again with the walls' scattering added to the modes' widths. The values by axis within one grain include tunnelling.", "Tunnelling isn't calculated again for the mean values without four-phonon scattering and with one isotope of each element, but is held at 0.46 W/(m K).", "By the fitted force constants, the lowest optical mode at Γ is 168 cm⁻¹, with 69% of its kinetic energy on Mg and 22% on Pd; and the lowest mode of the waves that double the cell, at the zone-boundary point q = (1, 0, 0) ≡ (0, 1, 0), is 78 cm⁻¹, with 68% of its kinetic energy on Mg and 32% on O (25% on O2). A mode can be low because its atoms are heavy, so these shares needn't show which atom is held most loosely.", "A separate calculation of its harmonic spectrum, by frozen waves, found no imaginary mode at its own wavevectors."]}, "run_times": {"this_property": ["Drawing of randomly displaced supercells: 1 s on 4 vCPUs (AMD EPYC).", "r²SCAN single point, 134 runs: from 6 s (21 atoms, 3×3×3 k-mesh) to 22 s (35 atoms, 18 k-points) on 4 vCPUs (AMD EPYC), summing to 29 min.", "r²SCAN single point, 18 runs (35 atoms): from 6 s to 14 s (both of those: 24 k-points) on 16 vCPUs (AMD EPYC), summing to 2.9 min.", "r²SCAN DFPT permittivity and Born charges with their ground state (7 atoms, 224 k-points, further k-points of its own for the field's response): 11 s on 16 vCPUs (AMD EPYC).", "phono3py and FourPhonon, phonon Boltzmann transport with three-phonon scattering and randomly sampled four-phonon processes, after a fit of force constants to given forces (7 atoms, 1,530 three-phonon q-points): 4.4 min on 16 vCPUs (AMD EPYC).", "Together these used 3.9 vCPU-hours."]}}